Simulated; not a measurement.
{"property": "nucleation of a metal on a surface: a small cluster, flat against heaped", "metal": "Nb", "atoms": 2, "substrate": "θ-TaN(0001), with a full layer of NH in the places of the next N", "series": ["Nb clusters on θ-TaN(0001), with a full layer of NH in the places of the next N, by the number of atoms", "Clusters of 2 atoms on θ-TaN(0001), with a full layer of NH in the places of the next N, by the metal", "Clusters of 2 Nb atoms, by the substrate"], "slab": "The slab was cut from the bulk crystal, with 7 atomic layers, and Ta outermost on both sides before its top was covered. The lowest 3 are held at the bulk's places. Its cell has 108 atoms. θ-TaN has the structure of WC, and isn't the usual hexagonal phase, ε. Barrier films are mostly cubic or amorphous. The full, ordered layer is an idealised ending.", "method": "Plane-wave PAW DFT, with a dipole correction, a 3×3 k-mesh and 0.15 eV of Gaussian smearing, from which the energies are extrapolated to none. PBEsol (cutoff 510 eV) chose the structures. r²SCAN+rVV10 (510 eV) and RPBE (510 eV) relaxed those again wherever they give a value, with no wider search. All are on r²SCAN+rVV10's lattice. In the DFT code each final energy had a search for lower electronic states with collinear spins, which doesn't try every magnetic order. There is no spin–orbit, zero-point or thermal term, and no vibrations were calculated. The free atom is in each method's lowest state, which needn't be the real atom's.", "search": "The learned potentials PET-MAD-S v1.6.0 and PET-OMat-S v1.0.0 (with D3) and a third one relaxed 406 random, grown and altered starts, some of them as deep as the lone adatom, and any that split or came within 4.3 Å of its periodic image was dropped. PBEsol at 450 eV on a 2×2 k-mesh shifted off Γ began to relax 23 of their low structures, and went on with 14, of which 5 had the full settings. A potential also chose some of the relaxations' steps, but every structure here ends on DFT's own forces (at most 0.06 eV/Å, or 0.08 in the other relaxed methods).", "definitions": "A cluster is heaped if an atom sits on top of others, or stands over 1.2 Å above one and clearly further from the slab, so an upright one counts. Any other is called flat, and can be tilted, puckered or even three-dimensional. Either may be a saddle. One under which a bond of the slab has parted counts apart, as reacted. Reactions, alloying and defects weren't searched for. But for their difference, the energies are of the lower of flat and heaped, and a positive binding is a gain.", "known_errors": "This method missed our own marks against measurements. In r²SCAN+rVV10, dimers' binding on metals had a median error of 47% (0.09 eV; always guessing the measured median gives 34%), too strong in 6 of 14, with the right sign in 10 of 11 changes over 0.1 eV. Lone atoms' binding, nearly all on metals, had a median error of 26% (0.53 eV; always guessing the measured median gives 15%), too strong in 21 of 26, with the right sign in 48 of 62 changes over 0.1 eV. Whether the flat cluster of six is the lower gave the observed wetting in 50 of 59 pairs, and wrongly said 'wets' in 9 and 'does not wet' in 0, while guessing that metals alone are wetted gets 50. No nitride, silica or passivated face was among these. A search of twice the effort from another seed, on 25 random pairs of this sort, ended over 0.1 eV lower for 8 of 129 structures and as much higher for 1 (by at most 1.2 eV, or 11% of that one's binding against free atoms). It found 6 forms that the first hadn't, and missed 3. With a denser mesh (and a metal one layer thicker) or a wider sheet, the binding per atom of 12 clusters of four against free atoms moved by at most 0.09 eV (2%). Heaped less flat moved by at most 0.11 eV (10% of its mean size), but for one case whose new search missed the lowest heap, by 2.0 eV.", "doubts": ["Some of these results are doubtful; see the notes after them."], "energies_eV": {"heaped less flat, for the whole cluster (positive if flat is lower)": {"PBEsol": 2.59, "r²SCAN+rVV10": 2.19, "RPBE": 1.63}, "binding per atom, against lone adatoms": {"PBEsol": -0.21, "r²SCAN+rVV10": -0.29, "RPBE": -0.25}, "binding of the last atom, against a lone adatom": {"PBEsol": -0.43, "r²SCAN+rVV10": -0.57, "RPBE": -0.49}, "energy per atom over the bulk metal": {"PBEsol": 2.02, "r²SCAN+rVV10": 1.92, "RPBE": 2.22}, "binding per atom, against free atoms": {"PBEsol": 5.68, "r²SCAN+rVV10": 4.84, "RPBE": 4.16}}, "agreement_on_the_sign": {"heaped less flat, for the whole cluster (positive if flat is lower)": "all 3 methods agree", "binding per atom, against lone adatoms": "all 3 methods agree"}, "reacted_over_the_lowest_intact_in_PBEsol_eV": -3.94, "structures_in_PBEsol": {"surface_cell_ang": [[10.15, 0.0], [-5.07, 8.79]], "flat": {"shape": "a line", "raised_atoms": 0, "distances_between_neighbours_ang": [2.6], "each_atom's_nearest_in_the_slab_ang": ["N 1.98, N 2.07, N 2.11", "N 1.98, N 2.07, N 2.11"], "heights_over_the_clean_slab's_highest_atom_but_H_ang": [1.1, 1.1], "largest_move_of_a_slab_atom_but_H_ang": 0.76, "bader_charge_e": 1.94, "atoms'_Hirshfeld_moments_muB": [0.0, 0.0], "moment_of_the_cell_muB": 0.0, "work_function_eV": 2.94, "binding_within_the_cluster_lifted_off_and_frozen_eV": 3.13, "binding_of_that_frozen_cluster_to_the_slab_eV": 8.24, "distance_to_its_periodic_image_ang": 8.0, "atoms_from_its_middle_ang": ["Nb 0.00 1.30 0.00", "Nb 0.00 -1.30 0.00"], "nearest_slab_atoms_ang": ["N 1.72 -1.49 -0.96", "N 1.72 1.49 -0.96", "N -1.49 0.00 -0.62", "N -0.92 -2.94 -0.96", "N -0.92 2.94 -0.96", "H 2.45 1.53 -0.21", "H 2.45 -1.53 -0.22", "H -1.17 -3.57 -0.17", "H -1.17 3.58 -0.17", "H -2.35 0.00 -0.03", "Ta 0.91 0.00 -2.32", "Ta -1.80 1.46 -2.26", "Ta -1.80 -1.46 -2.26", "Ta 0.79 2.95 -2.30", "Ta 0.79 -2.95 -2.30"]}, "heaped": {"shape": "a line", "raised_atoms": 1, "distances_between_neighbours_ang": [2.32], "each_atom's_nearest_in_the_slab_ang": ["H 3.59", "N 2.06, N 2.06, N 2.06"], "heights_over_the_clean_slab's_highest_atom_but_H_ang": [3.53, 1.21], "largest_move_of_a_slab_atom_but_H_ang": 0.13, "bader_charge_e": 0.87, "atoms'_Hirshfeld_moments_muB": [1.7, 0.1], "moment_of_the_cell_muB": 1.9, "work_function_eV": 3.58, "binding_within_the_cluster_lifted_off_and_frozen_eV": 4.43, "binding_of_that_frozen_cluster_to_the_slab_eV": 4.35, "distance_to_its_periodic_image_ang": 10.1, "atoms_from_its_middle_ang": ["Nb 0.00 0.01 1.16", "Nb 0.00 -0.01 -1.16"], "nearest_slab_atoms_ang": ["N -0.87 1.51 -2.25", "N 1.75 -0.01 -2.25", "N -0.88 -1.52 -2.25", "H -1.21 -2.11 -1.46", "H 2.44 -0.01 -1.47", "H -1.23 2.12 -1.49", "Ta 0.86 -1.49 -3.57", "Ta -1.71 0.00 -3.58", "Ta 0.86 1.48 -3.58", "H 1.69 2.93 -1.33", "H -3.39 0.00 -1.33", "H 1.70 -2.94 -1.33"]}, "reacted": {"shape": "a line", "distances_between_neighbours_ang": [2.98], "each_atom's_nearest_in_the_slab_ang": ["H 1.79, H 1.82, N 1.88, H 1.97, N 2.14", "N 1.88, H 1.94, N 1.97, N 2.04"], "heights_over_the_clean_slab's_highest_atom_but_H_ang": [1.32, 1.05], "slab_bonds_parted": {"H–N": 3}, "largest_move_of_a_slab_atom_but_H_ang": 0.15, "bader_charge_e": 3.58, "atoms'_Hirshfeld_moments_muB": [0.0, 0.0], "moment_of_the_cell_muB": 0.0, "work_function_eV": 3.4, "distance_to_its_periodic_image_ang": 7.6, "atoms_from_its_middle_ang": ["Nb 0.10 1.48 0.13", "Nb -0.10 -1.48 -0.13"], "nearest_slab_atoms_ang": ["H 0.83 1.52 1.76", "H 0.12 3.04 1.07", "N 1.52 1.42 -1.08", "N 1.52 -1.54 -1.09", "H 0.28 -0.15 1.23", "N -1.05 -0.02 -1.04", "N -1.07 -3.02 -1.04", "N -1.04 2.82 -1.09", "H -1.28 3.52 -0.36", "H -1.50 -3.72 -0.39", "Ta 0.63 -0.06 -2.43", "Ta 0.62 -3.04 -2.41", "Ta -1.93 -1.53 -2.38", "Ta 0.62 2.88 -2.42", "H 1.36 4.22 -0.16", "Ta -1.93 1.40 -2.38", "H 1.48 -4.48 -0.14"]}}, "lone_adatom": {"binding_against_the_free_atom_eV": {"PBEsol": 5.9, "r²SCAN+rVV10": 5.12, "RPBE": 4.41}, "in_PBEsol": {"each_atom's_nearest_in_the_slab_ang": ["N 1.97, N 1.97, N 1.97"], "heights_over_the_clean_slab's_highest_atom_but_H_ang": [1.08], "largest_move_of_a_slab_atom_but_H_ang": 0.16, "bader_charge_e": 1.27, "atoms'_Hirshfeld_moments_muB": [0.7], "moment_of_the_cell_muB": 0.9, "work_function_eV": 2.78}}, "free_atom's_unpaired_electrons": {"PBEsol": 5.0, "r²SCAN+rVV10": 5.0, "RPBE": 5.0}, "bulk_metal_cohesive_energy_eV": {"PBEsol": 7.7, "r²SCAN+rVV10": 6.76, "RPBE": 6.39}, "clean_slab_in_PBEsol": {"work_function_eV": 2.85}, "notes_on_the_results": {"doubts": ["With 1 and 2 Nb a reacted structure lies lower in PBEsol, so the intact ones that the energies use are only metastable.", "The program questioned the state or energy of the heaped cluster in r²SCAN+rVV10 (lower_energy_magnetic_state, unconfirmed_state), the free atom in PBEsol (fractionally_occupied_shell) and the clean slab in r²SCAN+rVV10 (lower_energy_magnetic_state).", "The clean slab is magnetic in r²SCAN+rVV10, which may be an artefact, and the energies there include whatever of that magnetism the metal quenches."]}, "run_times": ["relaxations with a learned potential, and not DFT, 6 runs (109 to 110 atoms): 1 to 15 s each on one shared H100.", "search for a cluster's structures on the learned potential PET-MAD-S v1.6.0, 2 runs (109 to 110 atoms): 383 to 522 s each on 8 vCPUs (Intel Xeon).", "search for a cluster's structures on the learned potential PET-OMat-S v1.0.0, 2 runs (109 to 110 atoms): 168 to 394 s each on 8 vCPUs (Intel Xeon).", "PBEsol points of a first look at a cluster, in the DFT code, 5 runs (109 to 110 atoms): 11 to 14 s each on one H100.", "PBEsol points of a first look at a cluster (first steps chosen on PET-MAD-S v1.6.0, corrected to them), in the DFT code, 15 runs (109 to 110 atoms): 19 to 41 s each on one H100.", "PBEsol points of a first look at a cluster (first steps chosen on PET-OMat-S v1.0.0, corrected to them), in the DFT code, 11 runs (109 to 110 atoms): 17 to 27 s each on one H100.", "PBEsol points that relax a cluster (first steps chosen on PET-MAD-S v1.6.0, corrected to them), in the DFT code, 5 runs (110 atoms): 20 to 32 s each on one H100.", "PBEsol points that relax a cluster (first steps chosen on PET-OMat-S v1.0.0, corrected to them), in the DFT code, 4 runs (110 atoms): 42 to 69 s each on one H100.", "PBEsol points that relax a cluster, with the search for lower states (first steps chosen on PET-MAD-S v1.6.0, corrected to them), in the DFT code, 8 runs (109 to 110 atoms): 46 to 217 s each on one H100.", "PBEsol points that relax a cluster, with the search for lower states (first steps chosen on PET-OMat-S v1.0.0, corrected to them), in the DFT code (110 atoms): 255 s on one H100.", "search for a cluster's structures at the lone adatom's depth, on the learned potential PET-MAD-S v1.6.0, 3 runs (110 atoms): 103 to 170 s each on 16 vCPUs (AMD EPYC, Intel Xeon).", "search for a cluster's structures at the lone adatom's depth, on the learned potential PET-OMat-S v1.0.0, 3 runs (110 atoms): 89 to 109 s each on 16 vCPUs (AMD EPYC).", "r²SCAN+rVV10 points that relax a cluster, with the search for lower states (first steps chosen on PET-MAD-S v1.6.0, corrected to them), in the DFT code, 4 runs (109 to 110 atoms): 151 to 337 s each on one H100.", "RPBE points that relax a cluster, with the search for lower states (first steps chosen on PET-MAD-S v1.6.0, corrected to them), in the DFT code, 4 runs (109 to 110 atoms): 57 to 118 s each on one H100.", "PBEsol single points of a cluster lifted off its slab, with the search for lower states, in the DFT code, 2 runs (2 atoms): 9 to 11 s each on one H100.", "r²SCAN+rVV10 relaxation of a clean slab (108 atoms): 5,467 s on 16 vCPUs (AMD EPYC).", "PBEsol relaxation of a clean slab, 2 runs (108 atoms): 94 to 536 s each on 16 vCPUs (AMD EPYC).", "test of whether clusters break a slab's bonds, on the learned potential PET-MAD-S v1.6.0 (112 atoms): 409 s on 4 vCPUs (AMD EPYC).", "test of whether clusters break a slab's bonds, on the learned potential PET-OMat-S v1.0.0 (112 atoms): 145 s on 4 vCPUs (Intel Xeon).", "drawing of a cluster's random starts, 14 runs (109 to 114 atoms): 2 to 4 s each on 4 vCPUs (AMD EPYC, Intel Xeon).", "PBEsol points that relax a cluster, with the search for lower states, in the DFT code, 2 runs (109 atoms): 45 to 75 s each on one H100.", "RPBE relaxation of a clean slab, 2 runs (108 atoms): 120 to 1,288 s each on 16 vCPUs (AMD EPYC).", "PBEsol single point of a clean slab, with the search for lower states, in the DFT code (108 atoms): 505 s on 16 vCPUs (AMD EPYC).", "PBEsol states of a free atom in the DFT code (1 atoms): 17 s on 8 vCPUs (AMD EPYC).", "PBEsol relaxation of a bulk metal in the DFT code (1 atoms): 14 s on 8 vCPUs (AMD EPYC).", "r²SCAN+rVV10 single point of a clean slab, with the search for lower states, in the DFT code (108 atoms): 3,111 s on 16 vCPUs (AMD EPYC).", "r²SCAN+rVV10 states of a free atom in the DFT code (1 atoms): 89 s on 8 vCPUs (AMD EPYC).", "r²SCAN+rVV10 relaxation of a bulk metal in the DFT code (1 atoms): 17 s on 8 vCPUs (AMD EPYC).", "RPBE single point of a clean slab, with the search for lower states, in the DFT code (108 atoms): 939 s on 16 vCPUs (AMD EPYC).", "RPBE states of a free atom in the DFT code (1 atoms): 28 s on 8 vCPUs (AMD EPYC).", "RPBE relaxation of a bulk metal in the DFT code (1 atoms): 11 s on 8 vCPUs (AMD EPYC)."]}